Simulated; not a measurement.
{"formula": "LaAc3Al4O12", "space_group": "R-3m", "property": "effective masses", "method": {"name": "r²SCAN without spin–orbit coupling or phonons, as the bare bands' conductivity masses, averaged over each edge's carriers at 300 K", "program": "The DFT code and BoltzTraP2 26.3.1", "known_error": "In our tests against HSE06 with spin–orbit coupling, r²SCAN's mean masses were 8% off for the electrons of 12 semiconductors and 13% off for the holes of nine, which were mostly too light."}, "notes": ["A carrier's mass is the harmonic mean over directions.", "The distance to the next band is the least at one k-point, among the states within 0.1 eV of the edge.", "Spin–orbit coupling on its heavy atoms can change the masses markedly.", "The calculated cell is nearly 4 copies of a smaller one. That folds the bands, so the next band can be the same one, brought from another wavevector.", "The remaining notes are on the crystal's structure and ground state.", "The gap in r²SCAN is typically 20 to 30% too narrow, by our tests.", "With spin–orbit coupling a gap in r²SCAN is usually too narrow, so it needn't be nearer the real one than the gap without."], "values": {"electron_mass_mₑ": 0.56, "electron_density_of_states_mass_mₑ": 0.86, "effective_density_of_conduction_states_at_300_K_per_cm3": 2e+19, "distance_to_the_next_conduction_band_eV": 0.0, "hole_mass_mₑ": 1.8, "hole_masses_by_direction_mₑ": {"in the ab plane": 1.7, "along c": 2.0}, "hole_density_of_states_mass_mₑ": 7.8, "effective_density_of_valence_states_at_300_K_per_cm3": 5.4e+20, "distance_to_the_next_valence_band_eV": 0.0}, "structure": {"cell": {"a": 5.437, "c": 26.627}, "sites": [["La", "3a", 0, 0, 0], ["Al", "6c", 0, 0, 0.1246], ["Al", "6c", 0, 0, 0.3746], ["Ac", "3b", 0, 0, 0.5], ["Ac", "6c", 0, 0, 0.2505], ["O", "9d", 0.5, 0, 0.5], ["O", "9e", 0.5, 0, 0], ["O", "18h", 0.1657, 0.8343, 0.0825]], "relaxed_in": "r²SCAN", "starting_structure": "a guess, made by putting other elements into another crystal's structure, and relaxing or resizing it with learned potentials"}, "ground_state": {"method": "r²SCAN", "program": "dft", "energy_above_hull_meV_per_atom": 4, "magnetic_order": "none"}, "notes_on_the_results": {"notes": ["Two bands meet at the conduction bottom, to within 5 meV.", "Two bands meet at the valence top, to within 5 meV."]}, "run_times": {"this_property": ["r²SCAN single point with band energies (20 atoms, 49 k-points, bands at 35 k-points): 25 s on 4 vCPUs (Intel Xeon).", "r²SCAN single point with band energies, 5 runs (20 atoms, 49 k-points): from 15 s to 38 s (both of those: bands at 320 k-points) on 16 vCPUs, summing to 2.1 min.", "BoltzTraP2, band interpolation and Boltzmann transport (20 atoms, 14 bands, 735 irreducible k-points): 27 s on 4 vCPUs (AMD EPYC).", "Together these used 37 vCPU-minutes."]}}